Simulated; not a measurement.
{"property": "segregation of a dopant, solute or vacancy to a planar fault", "host": "Ta", "host_structure": "bcc", "fault": "top of the slip by 1/2[1 -1 1] on (1 1 0)", "guest": "Se on a site of Ta", "series": ["Guests on sites of Ta at the top of the slip by 1/2[1 -1 1] on (1 1 0) in bcc Ta"], "definition": "A segregation energy is that of the cell with the guest at a site, less that with it at the reference, 10.6 Å from the fault's middle. A negative one means that the fault binds the guest. The crystal has slipped by 0.50 of the vector, where its energy is highest, so a negative one lowers the barrier to slip.", "method": "r²SCAN, with plane waves and PAW, in a fixed periodic cell of 108 sites, in which the faults lie 21 Å apart and the guest 9.3 Å from its images. The learned potential PET-MAD, which knows no charge, relaxed 15 starts, with the guest or its neighbours pushed off each site. r²SCAN relaxed every atom, from each ideal site and from a form off it, keeping each start's symmetry, with each atomic plane's centre held sideways. The plane waves faded out smoothly about a cutoff of 450 eV, with Gaussian smearing of 0.2 eV, and energies are taken to zero width. It was relaxed on 4×3×1 k-points, and its energy is on 7×6×2 (generalised). The DFT code's search for lower electronic states ran on each final structure, on the coarser mesh, and included magnetic ones. PBEsol and RPBE repeated the main sites as single points on r²SCAN's structures, at 300 and 300 eV. The structures were scaled by 0.993 for PBEsol and 1.010 for RPBE, which brings the pure host to that functional's own volume. There is no spin–orbit coupling, and no vibration or temperature. Neighbours are listed out to 3.49 Å, or to 1.22 times the nearest one's distance if that is more.", "known_errors": "These segregation energies haven't been checked against measurements. Wider or longer cells, or denser k-meshes, moved the energies of ten substitutional solutes in nonmagnetic elemental metals by 0.005 eV (5%) on average, and at most by 0.02. Larger cells weren't tried in compounds. A search with three times the starts and no symmetry changed one of 13 cases drawn at random, none of them an interstitial, by over 0.01 eV. That was Ni in TiN, by 0.06, which can leave its site in several directions. A metal's expansion is an estimate, corrected by the finer mesh's stress and a guessed stiffness, and can differ by 0.05 Å from its relaxed structure's.", "segregation_energy_on_the_site_nearest_the_fault's_middle_eV": {"r2SCAN": -0.613, "PBEsol": -0.564, "RPBE": -0.543}, "agreement": "The methods agree on the sign. They span 0.07, or 12% of their mean size.", "sites": [{"height_ang": -1.24, "segregation_energy_eV": {"r2SCAN": -0.613, "PBEsol": -0.564, "RPBE": -0.543}, "r2SCAN": {"without_the_guest": {"neighbours_ang": "6 Ta at 2.863, 2 Ta at 2.870, 2 Ta at 3.305, 2 Ta at 3.312", "bader_charge_e": -0.02}, "neighbours_ang": "2 Ta at 2.741, 1 Ta at 2.753, 1 Ta at 2.758, 2 Ta at 2.876, 2 Ta at 2.968, 1 Ta at 3.186, 1 Ta at 3.201, 1 Ta at 3.359, 1 Ta at 3.411", "move_off_the_site_ang": 0.22, "bader_charge_e": -1.2, "segregation_on_the_coarser_mesh_eV": -0.59}}, {"height_ang": -3.59, "segregation_energy_eV": {"r2SCAN": 0.116, "PBEsol": 0.133, "RPBE": 0.098}, "r2SCAN": {"without_the_guest": {"neighbours_ang": "2 Ta at 2.848, 4 Ta at 2.862, 2 Ta at 2.870, 2 Ta at 3.292, 2 Ta at 3.305, 2 Ta at 3.312", "bader_charge_e": 0.02}, "neighbours_ang": "1 Ta at 2.743, 1 Ta at 2.755, 1 Ta at 2.857, 1 Ta at 2.877, 1 Ta at 2.888, 1 Ta at 2.896, 1 Ta at 3.020, 1 Ta at 3.033, 1 Ta at 3.152, 1 Ta at 3.183, 1 Ta at 3.312, 1 Ta at 3.353", "move_off_the_site_ang": 0.22, "bader_charge_e": -1.12, "segregation_on_the_coarser_mesh_eV": 0.108}}, {"height_ang": -5.91, "segregation_energy_eV": {"r2SCAN": 0.119}, "r2SCAN": {"without_the_guest": {"neighbours_ang": "2 Ta at 2.848, 4 Ta at 2.862, 2 Ta at 2.867, 2 Ta at 3.292, 4 Ta at 3.307", "bader_charge_e": 0.01}, "neighbours_ang": "1 Ta at 2.795, 1 Ta at 2.822, 2 Ta at 2.857, 1 Ta at 2.870, 1 Ta at 2.906, 1 Ta at 2.925, 1 Ta at 2.947, 1 Ta at 3.236, 1 Ta at 3.254, 1 Ta at 3.306, 1 Ta at 3.394, 1 Ta at 3.430, 1 Ta at 3.448", "move_off_the_site_ang": 0.13, "bader_charge_e": -1.12, "segregation_on_the_coarser_mesh_eV": 0.129}}, {"height_ang": -8.25, "segregation_energy_eV": {"r2SCAN": 0.02}, "r2SCAN": {"without_the_guest": {"neighbours_ang": "6 Ta at 2.862, 2 Ta at 2.867, 6 Ta at 3.306", "bader_charge_e": 0.0}, "neighbours_ang": "1 Ta at 2.850, 1 Ta at 2.858, 3 Ta at 2.869, 1 Ta at 2.884, 1 Ta at 2.903, 1 Ta at 2.910, 1 Ta at 3.302, 1 Ta at 3.309, 1 Ta at 3.337, 1 Ta at 3.359, 1 Ta at 3.385, 1 Ta at 3.395", "move_off_the_site_ang": 0.05, "bader_charge_e": -1.12, "segregation_on_the_coarser_mesh_eV": 0.023}}, {"height_ang": -10.59, "role": "the reference", "stands_at_eV": 0.0, "r2SCAN": {"without_the_guest": {"neighbours_ang": "8 Ta at 2.862, 6 Ta at 3.305", "bader_charge_e": 0.0}, "neighbours_ang": "6 Ta at 2.874, 2 Ta at 2.878, 2 Ta at 3.340, 4 Ta at 3.347", "move_off_the_site_ang": 0.0, "bader_charge_e": -1.12}}], "change_in_the_fault's_energy_for_each_percent_of_those_sites_mJ_per_m2": {"about": "It's an estimate for dilute guests spread at random, with no segregation. One part sums the energies on the 6 atomic planes of Ta nearest the fault, and is uncertain by about 2.5, from the reference alone. The other is from the fault's own stress, as each per cent changes the lattice by −0.027%, taken as alike along all axes.", "r2SCAN": -16.0, "its_parts": {"from_the_sites": -15.7, "from_the_lattice": -0.3}}, "relaxation_volume_at_the_reference_from_the_cell's_pressure_r2SCAN_ang3": -1.5, "clean_fault_r2SCAN": {"energy_mJ_per_m2": 765, "expansion_along_the_normal_ang": 0.14, "volume_for_each_site_ang3": 18.17}, "perfect_crystal_r2SCAN": {"space_group": "Im-3m (229)", "unstrained_cell_to_which_the_indices_refer": {"a_ang": 3.305, "b_ang": 3.305, "c_ang": 3.305, "alpha": 90.0, "beta": 90.0, "gamma": 90.0}, "bulk_modulus_at_fixed_shape_and_sites_GPa": 200}, "structures_r2SCAN": {"about": "The atoms are those nearest the guest, in Å from it, with z along the fault's normal.", "cell_ang": [[7.633, -5.397, 0.0], [1.908, 10.794, 0.0], [-1.431, 0.0, 21.175]], "at_a_height_of_-1.24_ang": ["Se 0.000 0.000 0.000", "Ta -0.980 -1.347 -2.176", "Ta 0.923 -2.570 0.239", "Ta 0.987 1.385 -2.165", "Ta -0.910 2.592 0.244", "Ta -2.867 0.005 0.186", "Ta 2.872 0.036 0.194", "Ta 1.391 0.023 2.619", "Ta -1.398 0.028 2.621", "Ta 1.929 -1.334 -2.157", "Ta -1.925 1.373 -2.158", "Ta -1.947 -2.727 0.239", "Ta 1.955 2.784 0.245", "Ta -0.494 -2.770 2.728", "Ta 0.502 2.808 2.735", "Ta 0.003 0.020 -4.456", "Ta 2.362 -2.688 2.685", "Ta -2.355 2.735 2.686", "Ta 0.000 -4.013 -2.097", "Ta 0.006 4.048 -2.092", "Ta -3.824 -1.331 -2.117", "Ta 3.829 1.370 -2.112", "Ta -3.812 2.716 0.234", "Ta -4.236 0.020 2.699", "Ta -3.347 -2.680 2.725", "Ta 3.353 2.705 2.730", "Ta 0.493 -1.325 5.012", "Ta -0.483 1.359 5.015", "Ta 0.948 -2.678 -4.440", "Ta 2.863 0.030 -4.445"], "at_the_reference": ["Se 0.000 0.000 0.000", "Ta 2.872 -0.009 -0.002", "Ta -2.872 0.009 0.002", "Ta 0.959 1.353 -2.348", "Ta -0.959 -1.353 2.348", "Ta 0.956 1.354 2.350", "Ta -0.956 -1.354 -2.350", "Ta -0.967 2.711 0.001", "Ta 0.967 -2.711 -0.001", "Ta 1.927 2.728 0.001", "Ta -1.927 -2.728 -0.001", "Ta -1.930 1.366 -2.367", "Ta 1.930 -1.366 2.367", "Ta -1.933 1.368 2.367", "Ta 1.933 -1.368 -2.367", "Ta 3.805 1.336 2.327", "Ta -3.805 -1.336 -2.327", "Ta 3.805 1.339 -2.327", "Ta -3.805 -1.339 2.327", "Ta -0.007 4.038 2.327", "Ta -0.008 4.037 -2.326", "Ta 0.008 -4.037 2.326", "Ta 0.007 -4.038 -2.327", "Ta 0.000 0.001 -4.663", "Ta 0.000 -0.001 4.663", "Ta 3.816 -2.699 0.000"]}, "run_times": ["r²SCAN relaxation of the perfect crystal, in the DFT code (1 atoms): 18 s on 8 vCPUs (AMD EPYC).", "r²SCAN single points of the perfect crystal, in the DFT code (9 atoms): 131 s on 8 vCPUs (AMD EPYC).", "r²SCAN relaxations and single points along a slip, in the DFT code (9 atoms): 742 s on 16 vCPUs (AMD EPYC).", "a search of a guest's sites and forms on the learned potential PET-MAD (108 atoms): 53 s on 16 vCPUs (AMD EPYC).", "r²SCAN runs of the wide cell without a guest, in the DFT code, 2 runs (108 atoms): 493 to 974 s each on 16 vCPUs (AMD EPYC, Intel Xeon).", "r²SCAN relaxation and single point of a guest at one site, in the DFT code, 9 runs (108 atoms): 107 to 149 s each on one H100.", "r²SCAN relaxation and single point of a guest at one site, in the DFT code (108 atoms): 6,445 s on 16 vCPUs (Intel Xeon).", "PBEsol search for the perfect crystal's volume, in the DFT code (1 atoms): 7 s on 8 vCPUs (AMD EPYC).", "PBEsol single points on r²SCAN's structures, in the DFT code, 3 runs (108 atoms): 1,648 to 4,056 s each on 16 vCPUs (AMD EPYC 9755, Intel Xeon).", "RPBE search for the perfect crystal's volume, in the DFT code (1 atoms): 6 s on 8 vCPUs (AMD EPYC).", "RPBE single points on r²SCAN's structures, in the DFT code (108 atoms): 1,962 s on 16 vCPUs (Intel Xeon).", "RPBE single points on r²SCAN's structures, in the DFT code, 2 runs (108 atoms): 35 to 36 s each on one H100."]}